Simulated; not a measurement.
{"material": "Pnma AgTe(100) on I4₁/amd HfSiO₄(110)", "family": "junctions of semiconductors and insulators", "design": {"substrate": "HfSiO4", "film": "AgTe", "fit": 1}, "method": "Our DFT code. r²SCAN+rVV10 with PAW at 480 eV and a dipole correction, on two stoichiometric slabs that meet at one interface, in vacuum. A metal's slab is about 12 Å thick, and another's about 18 to 22 Å, or less in the densest crystals. The learned potential PET-MAD, with D3, thins the strained film, relaxes each slab's far face, and searches the placings of a few stored endings. It moves a magnetic metal, and some other magnets, only as a whole, and those thin as a usual metal does. For up to three pairs of endings, DFT then relaxes up to 6 Å on each side of the interface, with the rest of the film rigid, and the same atoms of each slab alone. The values are those of the pair with the highest work of separation less the cost of its two cuts, which is the potential's less what the bare slabs gain in DFT. Band edges are the unstrained bulk crystals' in HSE06, plus spin–orbit shifts from r²SCAN in VASP where an element is as heavy as Cu (in a magnet, only with Se, Br, Te or I). They are lined up by the atoms' potentials in each slab's middle, and followed to the interface along any field there. Where a metal's carriers enter r²SCAN's own bands, they are read just behind the relaxed atoms. The crystals were relaxed once beforehand in VASP's r²SCAN+rVV10, and PET-MAD ranked their faces.", "check_against_measurements": {"summary": "The valence offsets were compared with published measurements on 103 pairs, whatever face was measured, and the conduction offsets on 40, many of them derived from measured gaps. They were 0.91 and 0.93 eV off (root mean square). Half of the valence offsets were within 0.38 eV, but 19 missed by over 1 eV, and the worst by 3.9 eV. Sorted afterwards, those with a face that is said to be made neutral by a partly filled plane, or with a warning of a field, did no better than predicting no change, and those with a gap of over 6 eV were about 1.2 eV off. The work and the dipole are unchecked. About a fifth of the library was added after this comparison: most of its magnets, ordered alloys and semimetals, every crystal of over 24 atoms, and those with Pr, Nd or a noble gas.", "properties": {"valence offset": {"bar": "missed, with a mean error in a change of 0.92 eV, against a bar of 0.35 and 1.76 for predicting no change", "least_change_taken_as_resolved": "0.95 eV"}, "conduction offset": {"bar": "missed, with a mean error in a change of 0.70 eV, against a bar of 0.35 and 1.42 for predicting no change", "least_change_taken_as_resolved": "0.95 eV"}}}, "no_result": "The band edges of bulk AgTe couldn't be calculated, so no DFT was run on the interface. The electrons did not reach self-consistency.", "run_times": ["r²SCAN+rVV10 potentials and edges of a bulk crystal in our DFT code, 2 runs (12 to 32 atoms): 7 to 20 s each on 16 vCPUs (AMD EPYC).", "HSE06 band edges of a bulk crystal in our DFT code (12 atoms): 29 s on 16 vCPUs (Intel Xeon).", "HSE06 band edges of a bulk crystal in our DFT code (32 atoms): 47 s on 60 vCPUs (Intel Xeon).", "structure search with the learned potential PET-MAD and D3 (240 atoms): 821 s on 16 vCPUs (AMD EPYC)."]}